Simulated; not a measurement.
{"material": "Pm-3m RuAl(111) on R-3m YOF(0001)", "family": "metals on semiconductors and insulators", "design": {"substrate": "YOF", "film": "RuAl", "fit": 1}, "method": "One abrupt interface between two stoichiometric slabs in vacuum, at 0 K, with the film strained to the substrate. Indices are on the axes of each space group's standard setting. Each crystal was relaxed beforehand in r²SCAN+rVV10 in VASP. The learned potential PET-MAD ranked its faces and endings, and with D3 chose the arrangement, and but for magnetic metals and some other magnets set the film's thinning and inner displacements and each slab's far face, which DFT holds as they are. r²SCAN+rVV10 in our DFT code (PAW, 480 eV, dipole correction) relaxed up to 6 Å on each side of the interface, and the same atoms of each slab alone, for up to three pairs of endings. The values are those of the pair with the highest work of separation less the cost of its two cuts, which is the potential's less what the bare slabs gain in DFT. Band edges are those of the unstrained bulk crystals in HSE06, plus any spin–orbit shift from r²SCAN in VASP, lined up by the atoms' potentials in each slab's middle, and followed to the interface along any field there.", "check_against_measurements": {"summary": "The barriers were compared with published measurements on 249 pairs, whatever face was measured and with a pair's two barriers related by its measured gap, and were 0.45 eV off for electrons and 0.53 for holes (root mean square), with the largest misses on wide gaps. Their differences between two substrates under one metal beat predicting none, though for electrons only narrowly without the gaps of over 5 eV, but those between two metals on one substrate didn't: they were 0.44 eV off against 0.38, though 70% of those measured at 0.2 eV or more had the right sign. The works were compared with those of 62 pairs, mostly from liquid drops on ceramics or glass and then raised by 28% (the median by which the solid metals' calculated surface energies exceed their liquids' measured surface tensions), and were 0.76 J/m² too high on average, most of all on nitrides, SiC and diamond, and their differences were worse than predicting none (1.04 against 0.54 J/m²). The dipole is unchecked. Where two metals' barriers were calculated to differ by 0.65 eV or more, the measured difference was typically a third of that, so a ranking of metals is the calculation's, and may not hold in real contacts. The 25 electron barriers that were calculated at 0.6 eV or less, with 1.5 eV or more for holes, were 0.5 eV too low on average. About a fifth of the library was added after this comparison: most of its magnets, ordered alloys and semimetals, every crystal of over 24 atoms, and those with Pr, Nd or a noble gas. Eleven electron barriers with those metals, seven of them Cr's, were then 0.77 eV off, or 0.43 without Cr on BN, which was 2.2 eV too low. Three more were stopped unfinished.", "properties": {"electron barrier": {"bar": "missed, with an error in a change of substrate of 0.63 eV, against a bar of 0.40 and 1.31 for predicting no change", "least_change_taken_as_resolved": "0.65 eV"}, "hole barrier": {"bar": "missed, with an error in a change of substrate of 0.80 eV, against a bar of 0.40 and 1.71 for predicting no change", "least_change_taken_as_resolved": "0.8 eV"}}, "failed": {"a barrier's change between two metals on one substrate": "an error of 0.44 eV, against a bar of 0.40 and 0.38 for predicting no change", "work of separation": "an error in a change of 1.04 J/m², against a bar of 0.45 and 0.54 for predicting no change"}}, "known_limit": "Against measurements of liquid metals on crystals with a gap, this method's works of separation did worse than predicting no change. They are those of ideal, clean faces, and can be many times the measured ones, above all on diamond, SiC and nitrides. Our DFT code often warns that a k-mesh, which is shifted off Γ, lacks the crystal's symmetry. For 107 bulk crystals with that warning, the HSE06 gaps were within 0.1 eV of VASP's. Its effect on the slabs is untested.", "warnings": ["Nothing tests how far the two crystals would react in time, or whether this interface could be grown. Other faces, endings or oxygen contents can give very different values."], "substrate": {"formula": "YOF", "space_group": "R-3m", "lattice_lengths_A": [3.786, 3.786, 18.832], "face": "(0001)", "cells_in_the_ending": 1, "outer_planes_before_relaxing": "F, Y at 1.0 Å, O at 1.6 Å", "on_the_relaxed_bare_face": "each element's outermost atom lies at a depth of 0.0 Å for F, 1.1 Å for Y and 1.6 Å for O", "hse06_gap_eV": 6.66, "r2scan_rvv10_gap_without_spin_orbit_coupling_eV": 5.47, "spin_orbit_coupling_included": true, "bare_ionisation_energy_eV": 7.53, "bare_electron_affinity_eV": 0.87}, "film": {"formula": "RuAl", "space_group": "Pm-3m", "lattice_lengths_A": [2.979, 2.979, 2.979], "face": "(111)", "cells_in_the_ending": 1, "outer_planes_before_relaxing": "Ru, Al at 0.9 Å, Ru at 1.7 Å, Al at 2.6 Å", "on_the_relaxed_bare_face": "each element's outermost atom lies at a depth of 0.0 Å for Ru and 0.5 Å for Al", "note": "The lattice lengths are the unstrained crystal's, and the bare levels the strained film's.", "bare_work_function_eV": 4.74}, "fit": "3 cells of RuAl(111) on 4 of YOF(0001), with [11-2] along [1-210], in 49.7 Å² and 114 atoms; the film is strained by +3.8% and +3.8% in the plane and −1.9% along its normal", "values": {"electron_barrier_eV": 3.17, "hole_barrier_eV": 3.49, "work_of_separation_J_per_m2": 0.65, "shortest_distance_across_A": 2.49, "interface_dipole_eV": 0.7}, "standard_errors": {}, "definitions": {"electron_barrier_eV": "The substrate's conduction edge less the Fermi level.", "hole_barrier_eV": "The Fermi level less the substrate's valence edge.", "work_of_separation_J_per_m2": "The energy to part the interface into two relaxed slabs, with the film still strained.", "shortest_distance_across_A": "The shortest distance between an atom of the substrate and one of the film.", "interface_dipole_eV": "How far joining raises the film's levels against the substrate's, from where a common vacuum level puts them."}, "search": ["the learned potential PET-MAD, with D3's dispersion, relaxed 32 placings of 2 pairs of endings, and has a work of separation of 1.01 J/m² for this one", "YOF ends, before relaxing and in one cell of its face, in F, Y at 1.0 Å, O at 1.6 Å", "RuAl ends, before relaxing and in one cell of its face, in Ru, Al at 0.9 Å, Ru at 1.7 Å, Al at 2.6 Å"], "other_endings": ["in the same DFT with RuAl ending in Al, Ru at 0.9 Å, Al at 1.7 Å, Ru at 2.6 Å, which ranks 0.29 J/m² behind: electron barrier 2.64 eV, hole barrier 4.02 eV, dipole +1.11 eV and work of separation 0.46 J/m², with a bare work function of 4.62 eV for RuAl and Al–F nearest across (its joined cell's furthest atom, of F, moved 0.60 Å)"], "bonding": "shortest distance across 2.49 Å (Ru–F, the film's atom first); contacts within 1.17 times their covalent radii and 0.7 Å of both atoms' shortest: none", "structure": {"cell_A": [[7.572, 0.0, 0.0], [-3.786, 6.558, 0.0], [0.0, 0.0, 43.2]], "symbols": "F Y O O Y F F Y O O Y F F Y O O Y F F Y O O Y F F Y O O Y F F Y O O Y F F Y O O Y F F Y O O Y F F Y O O Y F F Y O O Y F F Y O O Y F F Y O O Y F Al Ru Al Ru Al Ru Al Ru Al Ru Al Ru Al Ru Al Ru Al Ru Al Ru Al Ru Al Ru Al Ru Al Ru Al Ru Al Ru Al Ru Al Ru Al Ru Al Ru Al Ru", "substrate_atoms": 72, "positions_from_the_learned_potential_A": [[1.9, 1.1, 6.66], [0.0, 2.19, 7.72], [0.0, 0.0, 8.29], [0.0, 2.19, 9.98], [5.68, 3.28, 10.54], [1.89, 1.09, 11.6], [1.89, 3.28, 12.96], [1.89, 1.09, 14.0], [0.0, 2.19, 14.56], [1.89, 1.09, 16.28], [0.0, 2.19, 16.83], [0.0, 0.0, 17.88], [0.01, 2.18, 19.28], [5.67, 3.29, 20.26], [1.89, 1.08, 20.89], [1.92, 3.3, 22.57], [1.88, 1.11, 23.12], [0.03, 2.23, 24.05], [0.0, 4.38, 6.66], [-1.89, 5.46, 7.72], [-1.89, 3.28, 8.29], [-1.89, 5.47, 9.98], [7.57, 0.0, 10.54], [0.0, 4.37, 11.6], [-0.0, 6.56, 12.96], [0.0, 4.37, 14.0], [-1.89, 5.46, 14.56], [-0.0, 4.37, 16.28], [-1.89, 5.46, 16.83], [-1.89, 3.28, 17.88], [-1.89, 5.47, 19.27], [3.78, 6.55, 20.28], [-0.0, 4.37, 20.86], [0.03, 6.55, 22.61], [-0.02, 4.36, 23.08], [-1.94, 5.48, 24.23], [5.68, 1.1, 6.66], [3.79, 2.19, 7.72], [3.79, 0.0, 8.29], [3.79, 2.19, 9.98], [1.89, 3.28, 10.54], [5.68, 1.09, 11.6], [5.68, 3.28, 12.96], [5.68, 1.09, 14.0], [3.79, 2.19, 14.56], [5.68, 1.09, 16.28], [3.79, 2.19, 16.83], [3.79, 0.0, 17.88], [3.77, 2.18, 19.28], [1.9, 3.28, 20.28], [5.68, 1.1, 20.86], [5.66, 3.3, 22.56], [5.7, 1.12, 23.1], [3.84, 2.17, 24.25], [3.79, 4.38, 6.66], [1.89, 5.46, 7.72], [1.89, 3.28, 8.29], [1.89, 5.47, 9.98], [3.79, 0.0, 10.54], [3.79, 4.37, 11.6], [3.79, 6.56, 12.96], [3.79, 4.37, 14.0], [1.89, 5.46, 14.56], [3.79, 4.37, 16.28], [1.89, 5.46, 16.83], [1.89, 3.28, 17.88], [1.89, 5.47, 19.28], [3.79, 0.0, 20.29], [3.79, 4.38, 20.86], [3.75, 6.52, 22.6], [3.79, 4.36, 23.13], [1.85, 5.27, 24.44], [-1.41, 4.04, 36.54], [-2.67, 6.23, 35.86], [-0.15, 1.86, 35.01], [-1.42, 4.04, 34.13], [-2.68, 6.23, 33.33], [-0.15, 1.86, 32.47], [-1.42, 4.04, 31.64], [-2.68, 6.23, 30.82], [-0.16, 1.84, 29.94], [-1.4, 4.01, 29.12], [-2.63, 6.16, 28.39], [-0.24, 1.73, 27.15], [-1.49, 4.26, 26.63], [0.92, 3.65, 25.99], [2.38, 6.23, 36.54], [4.9, 1.86, 35.86], [3.64, 4.04, 35.01], [2.37, 6.23, 34.13], [4.89, 1.86, 33.33], [3.63, 4.04, 32.47], [2.37, 6.23, 31.64], [4.89, 1.86, 30.83], [3.63, 4.05, 29.92], [2.39, 6.26, 29.08], [4.82, 1.86, 28.4], [3.64, 4.06, 27.36], [2.19, 5.94, 26.43], [-2.82, 6.54, 26.04], [2.38, 1.86, 36.54], [1.11, 4.04, 35.86], [-0.15, 6.23, 35.01], [2.37, 1.86, 34.13], [1.11, 4.04, 33.33], [-0.15, 6.23, 32.47], [2.37, 1.86, 31.64], [1.11, 4.04, 30.8], [-0.14, 6.23, 29.93], [2.33, 1.86, 29.13], [1.14, 4.1, 28.34], [-0.14, 6.24, 27.39], [2.6, 1.86, 26.64], [5.2, 1.91, 26.06]], "relaxed_positions_A": [[1.9, 1.1, 6.66], [0.0, 2.19, 7.72], [0.0, 0.0, 8.29], [0.0, 2.19, 9.98], [5.68, 3.28, 10.54], [1.89, 1.09, 11.6], [1.89, 3.28, 12.96], [1.89, 1.09, 14.0], [0.0, 2.19, 14.56], [1.89, 1.09, 16.28], [0.0, 2.19, 16.83], [0.0, 0.0, 17.88], [0.0, 2.18, 19.24], [5.68, 3.29, 20.28], [1.88, 1.08, 20.85], [1.94, 3.28, 22.53], [1.89, 1.1, 23.1], [0.0, 2.19, 23.94], [0.0, 4.38, 6.66], [-1.89, 5.46, 7.72], [-1.89, 3.28, 8.29], [-1.89, 5.47, 9.98], [7.57, 0.0, 10.54], [0.0, 4.37, 11.6], [0.0, 6.56, 12.96], [0.0, 4.37, 14.0], [-1.89, 5.46, 14.56], [0.0, 4.37, 16.28], [-1.89, 5.46, 16.83], [-1.89, 3.28, 17.88], [-1.89, 5.47, 19.24], [3.78, 6.55, 20.29], [0.01, 4.37, 20.85], [0.0, 6.55, 22.56], [-0.0, 4.36, 23.1], [-1.98, 5.57, 24.23], [5.68, 1.1, 6.66], [3.79, 2.19, 7.72], [3.79, 0.0, 8.29], [3.79, 2.19, 9.98], [1.89, 3.28, 10.54], [5.68, 1.09, 11.6], [5.68, 3.28, 12.96], [5.68, 1.09, 14.0], [3.79, 2.19, 14.56], [5.68, 1.09, 16.28], [3.79, 2.19, 16.83], [3.79, 0.0, 17.88], [3.78, 2.18, 19.24], [1.9, 3.27, 20.28], [5.67, 1.11, 20.85], [5.66, 3.32, 22.54], [5.69, 1.11, 23.1], [3.91, 2.19, 24.22], [3.79, 4.38, 6.66], [1.89, 5.46, 7.72], [1.89, 3.28, 8.29], [1.89, 5.47, 9.98], [3.79, 0.0, 10.54], [3.79, 4.37, 11.6], [3.79, 6.56, 12.96], [3.79, 4.37, 14.0], [1.89, 5.46, 14.56], [3.79, 4.37, 16.28], [1.89, 5.46, 16.83], [1.89, 3.28, 17.88], [1.89, 5.47, 19.24], [3.79, -0.0, 20.29], [3.79, 4.37, 20.83], [3.76, 6.52, 22.54], [3.78, 4.37, 23.13], [1.83, 5.32, 24.25], [-1.28, 4.34, 36.71], [-2.54, 6.52, 36.04], [-0.02, 2.15, 35.18], [-1.28, 4.33, 34.3], [-2.54, 6.52, 33.5], [-0.02, 2.15, 32.65], [-1.28, 4.34, 31.81], [-2.54, 6.52, 30.98], [-0.02, 2.15, 30.09], [-1.27, 4.32, 29.28], [-2.51, 6.48, 28.54], [-0.02, 2.14, 27.34], [-1.44, 4.63, 26.72], [1.03, 3.96, 26.2], [2.51, 6.52, 36.71], [5.03, 2.15, 36.04], [3.77, 4.34, 35.18], [2.5, 6.52, 34.3], [5.03, 2.15, 33.5], [3.77, 4.33, 32.65], [2.5, 6.52, 31.81], [5.03, 2.15, 30.98], [3.77, 4.34, 30.1], [2.52, 6.54, 29.27], [4.97, 2.15, 28.54], [3.76, 4.34, 27.55], [2.33, 6.23, 26.71], [-2.76, 6.89, 26.19], [2.51, 2.15, 36.71], [1.25, 4.34, 36.04], [-0.02, 6.52, 35.18], [2.5, 2.15, 34.3], [1.24, 4.33, 33.5], [-0.02, 6.52, 32.65], [2.5, 2.15, 31.81], [1.24, 4.34, 30.98], [-0.02, 6.52, 30.1], [2.49, 2.15, 29.28], [1.27, 4.39, 28.55], [-0.02, 6.52, 27.57], [2.84, 2.14, 26.72], [5.45, 2.15, 26.2]], "largest_force_eV_per_A": 0.076}, "run_times": ["structure search with the learned potential PET-MAD and D3 (114 atoms): 147 s on 16 vCPUs (AMD EPYC).", "r²SCAN+rVV10 potentials and edges of a bulk crystal in our DFT code (6 atoms): 11 s on 16 vCPUs (AMD EPYC).", "HSE06 band edges of a bulk crystal in our DFT code (6 atoms): 9 s on 16 vCPUs (AMD EPYC).", "r²SCAN+rVV10 relaxation of a slab in our DFT code, 6 runs (42 to 114 atoms): 30 to 1,275 s each on 16 vCPUs (AMD EPYC).", "r²SCAN+rVV10 single point of a slab in our DFT code, 5 runs (42 to 114 atoms): 35 to 418 s each on 16 vCPUs (AMD EPYC, Intel Xeon)."]}